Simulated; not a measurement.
{"formula": "AuGa5Te8", "space_group": "C2", "property": "orbital make-up of the electronic states", "method": {"name": "r²SCAN+rVV10, with Löwdin's projections of the states", "program": "our DFT code", "known_error": "In our tests on 61 crystals, our DFT code and VASP agreed within 0.05 eV on a centre and 1 point on a share nine times in ten, but another choice of orbitals often changes a share by 10 to 60% of itself, and typically moves a centre by 0.1 eV, or by 0.3 for an early metal's d and 0.7 for a metal's p."}, "notes": ["Our DFT code projects the states on free atoms' orbitals, made orthogonal by Löwdin's method, and our own script averages over energy, so counts and shares are approximate.", "A shell's centre is the mean energy of the middle 80% of its filled states, over all its element's atoms, and its marks are the means around their 10% and 90% points. Its count includes its share of the bonds, so a formally empty shell has one too.", "Energies are from the valence-band top, and states are counted down to −12 eV, or −17 for Ga 4s, Ga 4p, Te 5s and Te 5p. A shell may have gaps between its marks, so its centre is a mean and needn't be a level. Weight in a distant band can pull a mark far out, and the centre too.", "The shares of the highest filled and the lowest empty state are means over any states that are degenerate with them. Those within 0.3 eV can differ, since a flatter band nearby can outweigh that state.", "The rest of the states lies in shells that aren't named, such as most elements' outer s, or in no orbital, as between the atoms. Most metals' empty p shells aren't projected on, so their neighbours' counts and shares take in part of that weight.", "These states are calculated without spin–orbit coupling, which would split Au 5d and Te 5p, and could mix or swap the make-up of the band edges.", "The remaining notes are on the crystal's structure and ground state.", "The ground state's two gaps alone don't show whether spin–orbit coupling has inverted the bands.", "Without spin–orbit coupling, a narrow gap in r²SCAN+rVV10 of a compound of Sb, Te, Hg or Tl can be too wide as well as too narrow.", "With spin–orbit coupling a gap in r²SCAN+rVV10 is usually too narrow, unless the bands are inverted, so it needn't be nearer the real one than the gap without."], "structure": {"cell": {"a": 8.474, "b": 11.872, "c": 8.479, "beta": 90.29}, "sites": [["Au", "2a", 0, 0, 0], ["Ga", "2a", 0, 0.4861, 0], ["Ga", "2b", 0, 0.0105, 0.5], ["Ga", "2b", 0, 0.4974, 0.5], ["Ga", "4c", 0.2351, 0.2481, 0.2494], ["Te", "4c", 0.0079, 0.6304, 0.2475], ["Te", "4c", 0.0274, 0.1363, 0.7466], ["Te", "4c", 0.2448, 0.868, 0.4825], ["Te", "4c", 0.2492, 0.3596, 0.9846]], "relaxed_in": "r²SCAN+rVV10", "starting_structure": "a guess, made by putting other elements into another crystal's structure, and relaxing or resizing it with learned potentials"}, "values": {"filled_shells": {"Au 5d": {"electrons_per_atom": 9.8, "centre_eV": -3.8, "lower_mark_eV": -4.8, "upper_mark_eV": -1.5}, "Ga 4s": {"electrons_per_atom": 1.2, "centre_eV": -7.42, "lower_mark_eV": -12.3, "upper_mark_eV": -4.3}, "Ga 4p": {"electrons_per_atom": 1.9, "centre_eV": null, "lower_mark_eV": null, "upper_mark_eV": -1.9}, "Te 5s": {"electrons_per_atom": 1.7, "centre_eV": -11.5, "lower_mark_eV": -12.6, "upper_mark_eV": -6.5}, "Te 5p": {"electrons_per_atom": 4.2, "centre_eV": -3.08, "lower_mark_eV": -6.2, "upper_mark_eV": -1.0}}, "shares_within_0.3_eV_of_the_valence_band_top_percent": {"Te 5p": 77, "Au 5d": 13, "Ga 4p": 3, "Te 5s": 2, "Ga 4s": 1, "the rest": 4}, "shares_within_0.3_eV_of_the_conduction_band_bottom_percent": {"Te 5p": 42, "Ga 4s": 36, "Ga 4p": 8, "Te 5s": 8, "Au 5d": 1, "the rest": 6}, "shares_of_the_highest_filled_state_percent": {"Te 5p": 78, "Au 5d": 12, "Ga 4s": 3, "Te 5s": 2, "Ga 4p": 2, "the rest": 4}, "shares_of_the_lowest_empty_state_percent": {"Ga 4s": 39, "Te 5p": 36, "Te 5s": 12, "Ga 4p": 9, "Au 5d": 1, "the rest": 4}}, "ground_state": {"method": "r²SCAN+rVV10", "program": "our DFT code", "energy_above_hull_meV_per_atom": 4, "magnetic_order": "none"}, "notes_on_the_results": {"notes": ["Part of Ga 4p lies far down, among the s bands, which pull its lower mark down to −11.9 eV, and can pull its centre too, which comes out at −5.12 eV, so neither is given as a value."]}, "run_times": {"this_property": ["Our DFT code, r²SCAN+rVV10 single point with density of states (14 atoms, 100 k-points, 448-point k-mesh for the density of states): 92 s on 16 vCPUs (AMD EPYC)."]}}